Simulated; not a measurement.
{"material": "Fm-3m LiH(100) on P6₃/mmc InSe(0001)", "family": "junctions of semiconductors and insulators", "design": {"substrate": "InSe", "film": "LiH", "fit": 1}, "method": "One abrupt interface between two stoichiometric slabs in vacuum, at 0 K, with the film strained to the substrate. Indices are on the axes of each space group's standard setting. Each crystal was relaxed beforehand in r²SCAN+rVV10 in VASP. The learned potential PET-MAD ranked its faces and endings, and with D3 chose the arrangement, and but for magnetic metals and some other magnets set the film's thinning and inner displacements and each slab's far face, which DFT holds as they are. r²SCAN+rVV10 in our DFT code (PAW, 480 eV, dipole correction) relaxed up to 6 Å on each side of the interface, and the same atoms of each slab alone, for up to three pairs of endings. The values are those of the pair with the highest work of separation less the cost of its two cuts, which is the potential's less what the bare slabs gain in DFT. Band edges are those of the unstrained bulk crystals in HSE06, plus any spin–orbit shift from r²SCAN in VASP, lined up by the atoms' potentials in each slab's middle, and followed to the interface along any field there.", "check_against_measurements": {"summary": "The valence offsets were compared with published measurements on 103 pairs, whatever face was measured, and the conduction offsets on 40, many of them derived from measured gaps. They were 0.91 and 0.93 eV off (root mean square). Half of the valence offsets were within 0.38 eV, but 19 missed by over 1 eV, and the worst by 3.9 eV. Sorted afterwards, those with a face that is said to be made neutral by a partly filled plane, or with a warning of a field, did no better than predicting no change, and those with a gap of over 6 eV were about 1.2 eV off. The work and the dipole are unchecked. About a fifth of the library was added after this comparison: most of its magnets, ordered alloys and semimetals, every crystal of over 24 atoms, and those with Pr, Nd or a noble gas.", "properties": {"valence offset": {"bar": "missed, with a mean error in a change of 0.92 eV, against a bar of 0.35 and 1.76 for predicting no change", "least_change_taken_as_resolved": "0.95 eV"}, "conduction offset": {"bar": "missed, with a mean error in a change of 0.70 eV, against a bar of 0.35 and 1.42 for predicting no change", "least_change_taken_as_resolved": "0.95 eV"}}}, "known_limit": "Our DFT code often warns that a k-mesh, which is shifted off Γ, lacks the crystal's symmetry. For 107 bulk crystals with that warning, the HSE06 gaps were within 0.1 eV of VASP's. Its effect on the slabs is untested.", "warnings": ["Nothing tests how far the two crystals would react in time, or whether this interface could be grown. Other faces, endings or oxygen contents can give very different values."], "substrate": {"formula": "InSe", "space_group": "P6_3/mmc", "lattice_lengths_A": [4.026, 4.026, 16.911], "face": "(0001)", "cells_in_the_ending": 1, "outer_planes_before_relaxing": "Se, In at 1.3 Å", "on_the_relaxed_bare_face": "each element's outermost atom lies at a depth of 0.0 Å for Se and 1.3 Å for In", "hse06_gap_eV": 1.12, "r2scan_rvv10_gap_without_spin_orbit_coupling_eV": 0.81, "spin_orbit_coupling_included": true, "bare_ionisation_energy_eV": 5.69, "bare_electron_affinity_eV": 4.57}, "film": {"formula": "LiH", "space_group": "Fm-3m", "lattice_lengths_A": [3.991, 3.991, 3.991], "face": "(100)", "cells_in_the_ending": 1, "outer_planes_before_relaxing": "LiH, LiH at 2.0 Å", "on_the_relaxed_bare_face": "each element's outermost atom lies at a depth of 0.0 Å for H and 0.1 Å for Li", "note": "The lattice lengths are the unstrained crystal's, and the bare levels the strained film's.", "hse06_gap_eV": 3.96, "r2scan_rvv10_gap_without_spin_orbit_coupling_eV": 3.59, "spin_orbit_coupling_included": false, "bare_ionisation_energy_eV": 5.25, "bare_electron_affinity_eV": 1.29}, "fit": "5 cells of LiH(100) on 3 of InSe(0001), with [001] along [11-20], in 42.1 Å² and 126 atoms; the film is strained by +4.8% and +0.9% in the plane and −1.1% along its normal", "values": {"valence_offset_eV": 0.49, "conduction_offset_eV": 3.34, "work_of_separation_J_per_m2": 0.21, "shortest_distance_across_A": 2.94, "interface_dipole_eV": 0.05, "alignment": "staggered (type II), with the lower conduction edge in InSe and the higher valence edge in LiH"}, "standard_errors": {}, "definitions": {"valence_offset_eV": "The film's valence edge less the substrate's.", "conduction_offset_eV": "The film's conduction edge less the substrate's.", "work_of_separation_J_per_m2": "The energy to part the interface into two relaxed slabs, with the film still strained.", "shortest_distance_across_A": "The shortest distance between an atom of the substrate and one of the film.", "interface_dipole_eV": "How far joining raises the film's levels against the substrate's, from where a common vacuum level puts them."}, "search": ["the learned potential PET-MAD, with D3's dispersion, relaxed 32 placings, and has a work of separation of 0.46 J/m² for this one", "InSe ends, before relaxing and in one cell of its face, in Se, In at 1.3 Å", "LiH ends, before relaxing and in one cell of its face, in LiH, LiH at 2.0 Å"], "other_endings": [], "bonding": "shortest distance across 2.94 Å (Li–Se, the film's atom first); contacts within 1.17 times their covalent radii and 0.7 Å of both atoms' shortest: none", "structure": {"cell_A": [[4.026, 0.0, 0.0], [-2.013, 10.459, 0.0], [0.0, 0.0, 56.0]], "symbols": "Se In In Se Se In In Se Se In In Se Se In In Se Se In In Se Se In In Se Se In In Se Se In In Se Se In In Se Li H Li H Li H Li H Li H Li H Li H Li H Li H Li H Li H Li H Li H Li H Li H Li H Li H Li H Li H Li H Li H Li H Li H Li H Li H Li H Li H Li H Li H Li H Li H Li H Li H Li H Li H Li H Li H Li H Li H Li H Li H Li H Li H Li H Li H", "substrate_atoms": 36, "positions_from_the_learned_potential_A": [[0.01, 2.33, 7.56], [2.02, 1.17, 8.82], [2.01, 1.16, 11.62], [0.0, 2.32, 12.89], [2.01, 1.16, 16.02], [0.0, 2.32, 17.29], [0.0, 2.32, 20.08], [2.01, 1.16, 21.35], [0.0, 2.32, 24.47], [2.01, 1.17, 25.73], [2.02, 1.14, 28.52], [0.0, 2.3, 29.82], [2.02, 5.82, 7.56], [0.01, 4.66, 8.82], [0.0, 4.65, 11.62], [2.01, 5.81, 12.89], [0.0, 4.65, 16.02], [2.01, 5.81, 17.29], [2.01, 5.81, 20.08], [0.0, 4.65, 21.35], [2.01, 5.81, 24.47], [-0.0, 4.65, 25.72], [0.01, 4.64, 28.53], [2.02, 5.79, 29.83], [0.01, 9.3, 7.56], [2.02, 8.14, 8.82], [2.01, 8.13, 11.62], [0.0, 9.3, 12.89], [2.01, 8.13, 16.02], [0.0, 9.3, 17.29], [0.0, 9.3, 20.08], [2.01, 8.13, 21.35], [0.0, 9.3, 24.47], [2.01, 8.14, 25.73], [2.02, 8.13, 28.53], [0.0, 9.3, 29.84], [2.01, 4.06, 48.38], [-0.0, 4.06, 48.44], [0.0, 4.07, 46.47], [2.01, 4.06, 46.46], [2.01, 4.06, 44.5], [-0.0, 4.06, 44.5], [-0.0, 4.06, 42.53], [-0.0, 1.97, 42.53], [2.01, 4.06, 40.55], [-0.0, 4.06, 40.55], [-0.0, 4.06, 38.58], [-0.0, 6.15, 38.58], [2.01, 4.04, 36.62], [-0.0, 4.05, 36.65], [0.0, 4.05, 34.64], [2.01, 4.05, 34.69], [2.01, 4.14, 32.69], [-0.0, 4.14, 32.73], [2.01, 8.25, 48.38], [-0.0, 8.25, 48.44], [0.0, 8.25, 46.47], [2.01, 8.25, 46.46], [2.01, 8.25, 44.5], [-0.0, 8.25, 44.5], [-0.0, 8.25, 42.53], [-0.0, 6.15, 42.53], [2.01, 8.25, 40.55], [-0.0, 8.25, 40.55], [-0.0, 8.25, 38.58], [-0.0, 10.34, 38.58], [2.01, 8.26, 36.63], [-0.0, 8.26, 36.66], [-0.0, 8.25, 34.69], [2.01, 8.26, 34.73], [2.01, 8.2, 32.79], [-0.0, 8.18, 32.82], [-0.0, 6.16, 48.38], [2.01, 6.15, 48.44], [2.01, 6.16, 46.47], [-0.0, 6.15, 46.46], [-0.0, 6.15, 44.5], [2.01, 6.15, 44.5], [2.01, 6.15, 42.53], [2.01, 4.06, 42.53], [-0.0, 6.15, 40.55], [2.01, 6.15, 40.55], [2.01, 6.15, 38.58], [2.01, 8.25, 38.58], [0.0, 6.15, 36.63], [2.01, 6.15, 36.67], [2.01, 6.15, 34.72], [-0.0, 6.15, 34.75], [0.0, 6.18, 32.79], [2.01, 6.19, 32.88], [-0.0, 1.97, 48.38], [2.01, 1.97, 48.44], [2.01, 1.98, 46.47], [-0.0, 1.97, 46.46], [-0.0, 1.97, 44.5], [2.01, 1.97, 44.5], [2.01, 1.97, 42.53], [-0.0, 10.34, 42.53], [-0.0, 1.97, 40.55], [2.01, 1.97, 40.55], [2.01, 1.97, 38.58], [2.01, 4.06, 38.58], [-0.0, 1.97, 36.6], [2.01, 1.97, 36.64], [2.01, 1.96, 34.59], [-0.0, 1.97, 34.66], [-0.0, 1.99, 32.58], [2.01, 1.98, 32.69], [-0.0, 10.34, 48.38], [2.01, 10.34, 48.44], [2.01, 10.34, 46.47], [-0.0, 10.34, 46.46], [-0.0, 10.34, 44.5], [2.01, 10.34, 44.5], [2.01, 10.34, 42.53], [2.01, 8.25, 42.53], [-0.0, 10.34, 40.55], [2.01, 10.34, 40.55], [2.01, 10.34, 38.58], [-0.0, 1.97, 38.58], [-0.0, 10.35, 36.61], [2.01, 10.35, 36.64], [2.01, 10.35, 34.62], [-0.0, 10.34, 34.67], [0.0, 10.27, 32.62], [2.01, 10.28, 32.7]], "relaxed_positions_A": [[0.01, 2.33, 7.56], [2.02, 1.17, 8.82], [2.01, 1.16, 11.62], [0.0, 2.32, 12.89], [2.01, 1.16, 16.02], [0.0, 2.32, 17.29], [0.0, 2.32, 20.08], [2.01, 1.16, 21.35], [0.0, 2.32, 24.47], [2.01, 1.17, 25.73], [2.01, 1.16, 28.5], [0.0, 2.32, 29.77], [2.02, 5.82, 7.56], [0.01, 4.66, 8.82], [0.0, 4.65, 11.62], [2.01, 5.81, 12.89], [0.0, 4.65, 16.02], [2.01, 5.81, 17.29], [2.01, 5.81, 20.08], [0.0, 4.65, 21.35], [2.01, 5.81, 24.47], [-0.0, 4.65, 25.73], [0.0, 4.65, 28.5], [2.01, 5.8, 29.77], [0.01, 9.3, 7.56], [2.02, 8.14, 8.82], [2.01, 8.13, 11.62], [0.0, 9.3, 12.89], [2.01, 8.13, 16.02], [0.0, 9.3, 17.29], [0.0, 9.3, 20.08], [2.01, 8.13, 21.35], [0.0, 9.3, 24.47], [2.01, 8.14, 25.73], [2.01, 8.14, 28.52], [0.0, 9.31, 29.78], [2.01, 4.06, 48.47], [0.0, 4.06, 48.53], [0.0, 4.07, 46.56], [2.01, 4.06, 46.55], [2.01, 4.06, 44.59], [-0.0, 4.06, 44.59], [-0.0, 4.06, 42.62], [-0.0, 1.97, 42.62], [2.01, 4.06, 40.64], [-0.0, 4.06, 40.64], [-0.0, 4.06, 38.67], [-0.0, 6.15, 38.67], [2.01, 4.05, 36.68], [-0.0, 4.05, 36.7], [-0.0, 4.06, 34.7], [2.01, 4.05, 34.72], [2.01, 4.11, 32.77], [-0.0, 4.13, 32.71], [2.01, 8.25, 48.47], [0.0, 8.25, 48.53], [0.0, 8.25, 46.56], [2.01, 8.25, 46.55], [2.01, 8.25, 44.59], [-0.0, 8.25, 44.59], [-0.0, 8.25, 42.62], [-0.0, 6.15, 42.62], [2.01, 8.25, 40.64], [-0.0, 8.25, 40.64], [-0.0, 8.25, 38.67], [-0.0, 10.34, 38.67], [2.01, 8.26, 36.69], [-0.0, 8.25, 36.71], [-0.0, 8.25, 34.74], [2.01, 8.26, 34.75], [2.01, 8.21, 32.83], [-0.0, 8.19, 32.78], [0.0, 6.15, 48.47], [2.01, 6.15, 48.53], [2.02, 6.16, 46.56], [-0.0, 6.15, 46.55], [-0.0, 6.15, 44.59], [2.01, 6.15, 44.59], [2.01, 6.15, 42.62], [2.01, 4.06, 42.62], [-0.0, 6.15, 40.64], [2.01, 6.15, 40.64], [2.01, 6.15, 38.67], [2.01, 8.25, 38.67], [-0.0, 6.15, 36.7], [2.01, 6.15, 36.71], [2.01, 6.15, 34.75], [-0.0, 6.15, 34.76], [-0.0, 6.17, 32.84], [2.01, 6.18, 32.84], [0.0, 1.97, 48.47], [2.01, 1.97, 48.53], [2.02, 1.98, 46.56], [-0.0, 1.97, 46.55], [-0.0, 1.97, 44.59], [2.01, 1.97, 44.59], [2.01, 1.97, 42.62], [-0.0, 10.34, 42.62], [-0.0, 1.97, 40.64], [2.01, 1.97, 40.64], [2.01, 1.97, 38.67], [2.01, 4.06, 38.67], [-0.0, 1.97, 36.67], [2.01, 1.97, 36.68], [2.01, 1.97, 34.67], [-0.0, 1.97, 34.68], [-0.0, 1.98, 32.69], [2.01, 1.98, 32.68], [0.0, 10.34, 48.47], [2.01, 10.34, 48.53], [2.02, 10.34, 46.56], [-0.0, 10.34, 46.55], [-0.0, 10.34, 44.59], [2.01, 10.34, 44.59], [2.01, 10.34, 42.62], [2.01, 8.25, 42.62], [-0.0, 10.34, 40.64], [2.01, 10.34, 40.64], [2.01, 10.34, 38.67], [-0.0, 1.97, 38.67], [-0.0, 10.35, 36.68], [2.01, 10.35, 36.69], [2.01, 10.34, 34.68], [-0.0, 10.34, 34.7], [-0.0, 10.29, 32.72], [2.01, 10.29, 32.69]], "largest_force_eV_per_A": 0.049}, "run_times": ["structure search with the learned potential PET-MAD and D3 (126 atoms): 173 s on 16 vCPUs (AMD EPYC).", "r²SCAN+rVV10 potentials and edges of a bulk crystal in our DFT code, 2 runs (2 to 8 atoms): 5 to 8 s each on 16 vCPUs (AMD EPYC, Intel Xeon).", "HSE06 band edges of a bulk crystal in our DFT code, 2 runs (2 to 8 atoms): 6 to 14 s each on 16 vCPUs (Intel Xeon).", "r²SCAN+rVV10 relaxation of a slab in our DFT code, 3 runs (36 to 126 atoms): 36 to 353 s each on 16 vCPUs (AMD EPYC, Intel Xeon).", "r²SCAN+rVV10 single point of a slab in our DFT code, 3 runs (36 to 126 atoms): 17 to 74 s each on 16 vCPUs (AMD EPYC)."]}